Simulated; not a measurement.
{"series": "Local modes of C on a site of O paired with another defect, in monoclinic ZrO₂", "what_changes": "the partner, with the pair's charge", "about": "These values are gathered from the members' own records, and the series may have further members that aren't given here. A pair of members is compared in the methods that have both. The methods disagree on it if two put it in opposite orders, each by more than any stated margin, and it's otherwise too close to tell if one is within that margin. Signs are counted likewise. A percentage is null where the mean size is within the margin. Agreement between methods doesn't show that they're right.", "quantities": [{"quantity": "the harmonic wavenumber of the highest local vibrational mode of the defect's light atoms and their neighbours, in cm⁻¹", "methods_and_checks": ["Plane-wave PAW DFT in VASP, by finite displacements, in cells of 64 to 224 sites. Each method relaxes the defect itself, on one fixed lattice. A mode counts as local only outside the host's phonon bands, so a defect with none may still vibrate faster than one whose mode lies in a gap between them. Another method's value is for the mode that is highest in r²SCAN, though it may not be that method's own highest. It's r²SCAN's value times their ratio, which may be from a smaller cell or fewer k-points. A small v is a vacancy. For modes of heavier atoms, r²SCAN passed a check against 45 measured lines in semiconductors, with none in an oxide. It found no mode for one. Its harmonic values of the rest were 2.0% off on average and 9% at worst, and its changes between defects in one host were 8% off, with the right sign in 269 of the 270 that were over 3%. HSE06 was about 2% off, and PBEsol and RPBE 3 to 4% too low."], "members": [{"member": "C_O–C_O(+1)", "note": "In r²SCAN it lies 105% above the host's phonon bands. The light atom with the largest share is C (51%), which is nearest to C at 1.29 Å and Zr at 2.33 Å.", "r²SCAN": 1651.0, "HSE06": 1689.0, "PBEsol": 1621.0, "RPBE": 1617.0}, {"member": "C_O–C_O(+2)", "note": "In r²SCAN it lies 137% above the host's phonon bands. The light atom with the largest share is C (50%), which is nearest to C at 1.25 Å and Zr at 2.40 Å. Its form may be metastable in r²SCAN.", "r²SCAN": 1913.0, "HSE06": 1960.0, "PBEsol": 1852.0, "RPBE": 1861.0}, {"member": "C_O–C_O(+4)", "note": "In r²SCAN it lies 92% above the host's phonon bands. The light atom with the largest share is C (53%), which is nearest to C at 1.34 Å and O at 1.37 Å.", "r²SCAN": 1549.0, "HSE06": 1578.0, "PBEsol": 1520.0, "RPBE": 1523.0}, {"member": "C_O–C_O(-2)", "note": "In r²SCAN it lies 23% above the host's phonon bands. The light atom with the largest share is C (54%), which is nearest to C at 1.52 Å and Zr at 2.14 Å.", "r²SCAN": 988.0, "HSE06": 1018.0, "PBEsol": 1009.0, "RPBE": 989.0}, {"member": "C_O–C_O(0)", "note": "In r²SCAN it lies 69% above the host's phonon bands. The light atom with the largest share is C (51%), which is nearest to C at 1.37 Å and Zr at 2.18 Å.", "r²SCAN": 1364.0, "HSE06": 1394.0, "PBEsol": 1348.0, "RPBE": 1340.0}, {"member": "C_O–N_O(+1)", "note": "In r²SCAN it lies 87% above the host's phonon bands. The light atom with the largest share is C (56%), which is nearest to N at 1.28 Å and Zr at 2.34 Å.", "r²SCAN": 1506.0, "HSE06": 1550.0, "PBEsol": 1498.0, "RPBE": 1478.0}, {"member": "C_O–N_O(+2)", "note": "In r²SCAN it lies 116% above the host's phonon bands. The light atom with the largest share is C (54%), which is nearest to N at 1.23 Å and Zr at 2.29 Å.", "r²SCAN": 1741.0, "HSE06": 1790.0, "PBEsol": 1709.0, "RPBE": 1701.0}, {"member": "C_O–N_O(+3)", "note": "In r²SCAN it lies 158% above the host's phonon bands. The light atom with the largest share is C (54%), which is nearest to N at 1.18 Å and Zr at 2.46 Å.", "r²SCAN": 2083.0, "HSE06": 2151.0, "PBEsol": 2013.0, "RPBE": 2017.0}, {"member": "C_O–Mg_Zr(+2)", "note": "In r²SCAN it lies 60% above the host's phonon bands. The light atom with the largest share is C (59%), which is nearest to O at 1.30 Å and O at 1.34 Å.", "r²SCAN": 1293.0, "HSE06": 1346.0, "PBEsol": 1254.0, "RPBE": 1263.0}, {"member": "C_O–Mg_Zr(+4)", "note": "In r²SCAN it lies 100% above the host's phonon bands. The light atom with the largest share is C (72%), which is nearest to O at 1.26 Å and O at 1.27 Å.", "r²SCAN": 1613.0, "HSE06": 1665.0, "PBEsol": 1591.0, "RPBE": 1574.0}, {"member": "C_O–Mg_Zr(-2)", "note": "In r²SCAN it lies 1% above the host's phonon bands, but so near them that the longest longitudinal optical waves, which the cell lacks, may reach it. The light atom with the largest share is C (67%), which is nearest to O at 1.53 Å and Zr at 2.16 Å.", "r²SCAN": 818.0, "HSE06": 848.0, "PBEsol": 840.0, "RPBE": 807.0}, {"member": "C_O–Mg_Zr(0)", "note": "In r²SCAN it lies 53% above the host's phonon bands. The light atom with the largest share is C (60%), which is nearest to O at 1.32 Å and Zr at 2.37 Å.", "r²SCAN": 1235.0, "HSE06": 1298.0, "PBEsol": 1255.0, "RPBE": 1237.0}, {"member": "Al_Zr–C_O(+1)", "note": "In r²SCAN it lies 22% above the host's phonon bands. The light atom with the largest share is C (68%), which is nearest to O at 1.43 Å and O at 1.49 Å.", "r²SCAN": 987.0, "HSE06": 1016.0, "PBEsol": 981.0, "RPBE": 969.0}, {"member": "Al_Zr–C_O(+2)", "note": "In r²SCAN it lies 48% above the host's phonon bands. The light atom with the largest share is C (62%), which is nearest to O at 1.34 Å and O at 1.39 Å.", "r²SCAN": 1193.0, "HSE06": 1233.0, "PBEsol": 1192.0, "RPBE": 1181.0}, {"member": "Al_Zr–C_O(+3)", "note": "In r²SCAN it lies 83% above the host's phonon bands. The light atom with the largest share is C (61%), which is nearest to O at 1.27 Å and O at 1.31 Å.", "r²SCAN": 1474.0, "HSE06": 1525.0, "PBEsol": 1446.0, "RPBE": 1447.0}, {"member": "C_O–Si_Zr(+2)", "note": "In r²SCAN it lies 28% above the host's phonon bands. The light atom with the largest share is C (67%), which is nearest to O at 1.42 Å and O at 1.46 Å.", "r²SCAN": 1032.0, "HSE06": 1056.0, "PBEsol": 1020.0, "RPBE": 1013.0}, {"member": "C_O–Si_Zr(+3)", "note": "In r²SCAN it lies 55% above the host's phonon bands. The light atom with the largest share is C (64%), which is nearest to O at 1.33 Å and O at 1.38 Å.", "r²SCAN": 1253.0, "HSE06": 1290.0, "PBEsol": 1249.0, "RPBE": 1241.0}, {"member": "C_O–Si_Zr(+4)", "note": "In r²SCAN it lies 89% above the host's phonon bands. The light atom with the largest share is C (63%), which is nearest to O at 1.26 Å and O at 1.30 Å.", "r²SCAN": 1524.0, "HSE06": 1575.0, "PBEsol": 1498.0, "RPBE": 1499.0}, {"member": "C_O–Si_Zr(-2)", "note": "In r²SCAN it lies 8% above the host's phonon bands. The light atom with the largest share is C (43%), which is nearest to Si at 1.82 Å and Zr at 2.23 Å. Its form may be metastable in r²SCAN.", "r²SCAN": 869.0, "HSE06": 873.0, "PBEsol": 845.0, "RPBE": 856.0}, {"member": "C_O–Cl_O(+3)", "note": "In r²SCAN it lies 10% above the host's phonon bands. The light atom with the largest share is C (65%), which is nearest to O at 1.44 Å and O at 1.53 Å.", "r²SCAN": 887.0, "HSE06": 944.0, "PBEsol": 915.0, "RPBE": 874.0}, {"member": "C_O–Ca_Zr(+4)", "note": "In r²SCAN it lies 91% above the host's phonon bands. The light atom with the largest share is C (72%), which is nearest to O at 1.27 Å and O at 1.29 Å.", "r²SCAN": 1540.0, "HSE06": 1590.0, "PBEsol": 1520.0, "RPBE": 1505.0}, {"member": "C_O–Ca_Zr(-1)", "note": "In r²SCAN it lies 14% above the host's phonon bands. The light atom with the largest share is C (67%), which is nearest to O at 1.44 Å and Zr at 2.17 Å.", "r²SCAN": 922.0, "HSE06": 957.0, "PBEsol": 957.0, "RPBE": 918.0}, {"member": "C_O–Ca_Zr(-2)", "note": "In r²SCAN no such mode was found."}, {"member": "C_O–Ti_Zr(+2)", "note": "In r²SCAN it lies 12% above the host's phonon bands. The light atom with the largest share is C (67%), which is nearest to O at 1.46 Å and O at 1.49 Å.", "r²SCAN": 903.0, "HSE06": 955.0, "PBEsol": 897.0, "RPBE": 889.0}, {"member": "C_O–Ti_Zr(+4)", "note": "In r²SCAN it lies 81% above the host's phonon bands. The light atom with the largest share is C (61%), which is nearest to O at 1.26 Å and O at 1.30 Å. Its form may be metastable in r²SCAN.", "r²SCAN": 1455.0, "HSE06": 1518.0, "PBEsol": 1424.0, "RPBE": 1428.0}, {"member": "C_O–Ti_Zr(-2)", "note": "In r²SCAN it lies 7% above the host's phonon bands. The light atom with the largest share is C (79%), which is nearest to Ti at 1.89 Å and Zr at 2.17 Å. Its form may be metastable in r²SCAN.", "r²SCAN": 865.0, "HSE06": 896.0, "PBEsol": 839.0, "RPBE": 847.0}, {"member": "C_O–Ga_Zr(+1)", "note": "In r²SCAN it lies 26% above the host's phonon bands. The light atom with the largest share is C (68%), which is nearest to O at 1.43 Å and O at 1.43 Å. Its form may be metastable in r²SCAN.", "r²SCAN": 1013.0, "HSE06": 1048.0, "PBEsol": 1004.0, "RPBE": 984.0}, {"member": "C_O–Ga_Zr(+2)", "note": "In r²SCAN it lies 50% above the host's phonon bands. The light atom with the largest share is C (64%), which is nearest to O at 1.34 Å and O at 1.34 Å.", "r²SCAN": 1206.0, "HSE06": 1238.0, "PBEsol": 1205.0, "RPBE": 1182.0}, {"member": "C_O–Ga_Zr(+3)", "note": "In r²SCAN it lies 79% above the host's phonon bands. The light atom with the largest share is C (68%), which is nearest to O at 1.27 Å and O at 1.27 Å.", "r²SCAN": 1446.0, "HSE06": 1504.0, "PBEsol": 1443.0, "RPBE": 1428.0}, {"member": "C_O–Ge_Zr(+2)", "note": "In r²SCAN it lies 77% above the host's phonon bands. The light atom with the largest share is C (67%), which is nearest to O at 1.27 Å and O at 1.29 Å.", "r²SCAN": 1427.0, "HSE06": 1485.0, "PBEsol": 1415.0, "RPBE": 1403.0}, {"member": "C_O–Ge_Zr(+4)", "note": "In r²SCAN it lies 89% above the host's phonon bands. The light atom with the largest share is C (65%), which is nearest to O at 1.26 Å and O at 1.28 Å.", "r²SCAN": 1524.0, "HSE06": 1576.0, "PBEsol": 1508.0, "RPBE": 1496.0}, {"member": "C_O–Ge_Zr(-2)", "note": "In r²SCAN no such mode was found."}, {"member": "C_O–Sr_Zr(+2)", "note": "In r²SCAN it lies 62% above the host's phonon bands. The light atom with the largest share is C (63%), which is nearest to O at 1.30 Å and O at 1.32 Å. Its form may be metastable in r²SCAN.", "r²SCAN": 1308.0, "HSE06": 1360.0, "PBEsol": 1279.0, "RPBE": 1272.0}, {"member": "C_O–Sr_Zr(-2)", "note": "In r²SCAN it lies 9% above the host's phonon bands. The light atom with the largest share is C (82%), which is nearest to O at 1.54 Å and Zr at 2.08 Å. Its form may be metastable in r²SCAN.", "r²SCAN": 877.0, "HSE06": 881.0, "PBEsol": 859.0, "RPBE": 863.0}, {"member": "C_O–Y_Zr(+2)", "note": "In r²SCAN it lies 33% above the host's phonon bands. The light atom with the largest share is C (62%), which is nearest to O at 1.37 Å and O at 1.41 Å.", "r²SCAN": 1074.0, "HSE06": 1125.0, "PBEsol": 1075.0, "RPBE": 1050.0}, {"member": "C_O–Y_Zr(+3)", "note": "In r²SCAN it lies 63% above the host's phonon bands. The light atom with the largest share is C (61%), which is nearest to O at 1.30 Å and O at 1.32 Å.", "r²SCAN": 1311.0, "HSE06": 1366.0, "PBEsol": 1290.0, "RPBE": 1286.0}, {"member": "C_O–Y_Zr(-1)", "note": "In r²SCAN it lies 3% above the host's phonon bands, but so near them that the longest longitudinal optical waves, which the cell lacks, may reach it. The light atom with the largest share is C (74%), which is nearest to O at 1.56 Å and Zr at 2.09 Å.", "r²SCAN": 834.0, "HSE06": 838.0, "PBEsol": 803.0, "RPBE": 821.0}, {"member": "C_O–Y_Zr(0)", "note": "In r²SCAN it lies 12% above the host's phonon bands. The light atom with the largest share is C (66%), which is nearest to O at 1.45 Å and Zr at 2.16 Å.", "r²SCAN": 905.0, "HSE06": 943.0, "PBEsol": 931.0, "RPBE": 902.0}, {"member": "C_O–Nb_Zr(+3)", "note": "In r²SCAN it lies 14% above the host's phonon bands. The light atom with the largest share is C (76%), which is nearest to O at 1.48 Å and O at 1.50 Å.", "r²SCAN": 920.0, "HSE06": 963.0, "PBEsol": 911.0, "RPBE": 906.0}, {"member": "C_O–Nb_Zr(-1)", "note": "In r²SCAN it lies 10% above the host's phonon bands. The light atom with the largest share is C (81%), which is nearest to Nb at 1.93 Å and Zr at 2.20 Å.", "r²SCAN": 888.0, "HSE06": 906.0, "PBEsol": 856.0, "RPBE": 873.0}, {"member": "C_O–Nb_Zr(-2)", "note": "In r²SCAN no such mode was found."}, {"member": "C_O–La_Zr(+3)", "note": "In r²SCAN it lies 60% above the host's phonon bands. The light atom with the largest share is C (59%), which is nearest to O at 1.31 Å and O at 1.31 Å. Its form may be metastable in r²SCAN.", "r²SCAN": 1289.0, "HSE06": 1346.0, "PBEsol": 1263.0, "RPBE": 1255.0}, {"member": "C_O–La_Zr(-1)", "note": "In r²SCAN it lies 7% above the host's phonon bands. The light atom with the largest share is C (81%), which is nearest to O at 1.53 Å and Zr at 2.09 Å.", "r²SCAN": 865.0, "HSE06": 872.0, "PBEsol": 849.0, "RPBE": 852.0}, {"member": "C_O–La_Zr(0)", "note": "In r²SCAN it lies 30% above the host's phonon bands. The light atom with the largest share is C (57%), which is nearest to O at 1.39 Å and Zr at 2.14 Å.", "r²SCAN": 1051.0, "HSE06": 1106.0, "PBEsol": 1063.0, "RPBE": 1036.0}, {"member": "C_O–Hf_Zr(+4)", "note": "In r²SCAN it lies 62% above the host's phonon bands. The light atom with the largest share is C (61%), which is nearest to O at 1.30 Å and O at 1.33 Å. Its form may be metastable in r²SCAN.", "r²SCAN": 1305.0, "HSE06": 1358.0, "PBEsol": 1281.0, "RPBE": 1275.0}, {"member": "C_O–Ta_Zr(-1)", "note": "In r²SCAN it lies 10% above the host's phonon bands. The light atom with the largest share is C (81%), which is nearest to Ta at 1.98 Å and Zr at 2.18 Å.", "r²SCAN": 886.0, "HSE06": 894.0, "PBEsol": 856.0, "RPBE": 873.0}], "agreement": {"margin": 10.0, "all methods": {"on_each_member's_sign": {"agree": 43, "disagree": 0}, "on_each_pair's_order": {"agree": 850, "disagree": 7, "too_close_to_tell": 46}}, "HSE06 against r²SCAN": {"on_each_member's_sign": {"agree": 43, "disagree": 0}, "on_each_pair's_order": {"agree": 870, "disagree": 1, "too_close_to_tell": 32}, "mean_difference": 40.4, "mean_absolute_difference_as_percent_of_the_mean_size": 3.3, "mean_absolute_difference_in_changes_between_members_as_percent_of_their_mean_size": 5.3}, "PBEsol against r²SCAN": {"on_each_member's_sign": {"agree": 43, "disagree": 0}, "on_each_pair's_order": {"agree": 864, "disagree": 3, "too_close_to_tell": 36}, "mean_difference": -14.0, "mean_absolute_difference_as_percent_of_the_mean_size": 1.8, "mean_absolute_difference_in_changes_between_members_as_percent_of_their_mean_size": 6.7}, "RPBE against r²SCAN": {"on_each_member's_sign": {"agree": 43, "disagree": 0}, "on_each_pair's_order": {"agree": 876, "disagree": 0, "too_close_to_tell": 27}, "mean_difference": -22.2, "mean_absolute_difference_as_percent_of_the_mean_size": 1.8, "mean_absolute_difference_in_changes_between_members_as_percent_of_their_mean_size": 4.0}}}]}